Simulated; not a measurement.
{"material": "Cmcm CaPtO₃(010) on R-3m YOF(0001)", "family": "junctions of semiconductors and insulators", "design": {"substrate": "YOF", "film": "CaPtO3", "fit": 1}, "method": "One abrupt interface between two stoichiometric slabs in vacuum, at 0 K, with the film strained to the substrate. Indices are on the axes of each space group's standard setting. Each crystal was relaxed beforehand in r²SCAN+rVV10 in VASP. The learned potential PET-MAD ranked its faces and endings, and with D3 chose the arrangement, and but for magnetic metals and some other magnets set the film's thinning and inner displacements and each slab's far face, which DFT holds as they are. r²SCAN+rVV10 in our DFT code (PAW, 480 eV, dipole correction) relaxed up to 6 Å on each side of the interface, and the same atoms of each slab alone, for up to three pairs of endings. The values are those of the pair whose joined cell has the lowest energy in that DFT, once their unlike far faces are allowed for. The joined cells have the same atoms, and what one far face costs more than another is taken from single points of the same method, on slabs as wide as one repeat of the ending, which have those far faces, as the potential relaxed them, under the same top. Band edges are those of the unstrained bulk crystals in HSE06, plus any spin–orbit shift, lined up by the atoms' potentials in each slab's middle, and followed to the interface along any field there. The spin–orbit shifts of YOF and CaPtO₃ are from r²SCAN in VASP.", "check_against_measurements": {"summary": "The valence offsets were compared with published measurements on 103 pairs, whatever face was measured, and the conduction offsets on 40, many of them derived from measured gaps. They were 0.91 and 0.93 eV off (root mean square). Half of the valence offsets were within 0.38 eV, but 19 missed by over 1 eV, and the worst by 3.9 eV. Sorted afterwards, those with a face that is said to be made neutral by a partly filled plane, or with a warning of a field, did no better than predicting no change, and those with a gap of over 6 eV were about 1.2 eV off. The work and the dipole are unchecked. About a fifth of the library was added after this comparison: most of its magnets, ordered alloys and semimetals, every crystal of over 24 atoms, and those with Pr, Nd or a noble gas.", "properties": {"valence offset": {"bar": "missed, with a mean error in a change of 0.92 eV, against a bar of 0.35 and 1.76 for predicting no change", "least_change_taken_as_resolved": "0.95 eV"}, "conduction offset": {"bar": "missed, with a mean error in a change of 0.70 eV, against a bar of 0.35 and 1.42 for predicting no change", "least_change_taken_as_resolved": "0.95 eV"}}}, "known_limit": "Our DFT code often warns that a k-mesh, which is shifted off Γ, lacks the crystal's symmetry. For 107 bulk crystals with that warning, the HSE06 gaps were within 0.1 eV of VASP's. Its effect on the slabs is untested.", "warnings": ["Nothing tests how far the two crystals would react in time, or whether this interface could be grown. Other faces, endings or oxygen contents can give very different values."], "caution": "Some of these results are doubtful; see the notes after them.", "substrate": {"formula": "YOF", "space_group": "R-3m", "lattice_lengths_A": [3.786, 3.786, 18.832], "face": "(0001)", "cells_in_the_ending": 1, "outer_planes_before_relaxing": "F, Y at 1.0 Å, O at 1.6 Å", "on_the_relaxed_bare_face": "each element's outermost atom lies at a depth of 0.0 Å for F, 1.1 Å for Y and 1.6 Å for O", "hse06_gap_eV": 6.66, "r2scan_rvv10_gap_without_spin_orbit_coupling_eV": 5.47, "spin_orbit_coupling_included": true, "bare_ionisation_energy_eV": 7.54, "bare_electron_affinity_eV": 0.88}, "film": {"formula": "CaPtO3", "space_group": "Cmcm", "lattice_lengths_A": [3.142, 9.849, 7.357], "face": "(010)", "cells_in_the_ending": 1, "outer_planes_before_relaxing": "Ca, O₂ at 1.2 Å, O at 1.7 Å, Pt₂ at 2.5 Å (the cut goes through a plane of Ca₂, and leaves it partly filled, with Ca)", "on_the_relaxed_bare_face": "each element's outermost atom lies at a depth of 0.0 Å for Ca, 0.7 Å for O and 2.0 Å for Pt", "note": "The lattice lengths are the unstrained crystal's, and the bare levels the strained film's.", "hse06_gap_eV": 3.1, "r2scan_rvv10_gap_without_spin_orbit_coupling_eV": 1.64, "spin_orbit_coupling_included": true, "bare_ionisation_energy_eV": 3.06, "bare_electron_affinity_eV": -0.04}, "fit": "2 cells of CaPtO₃(010) on 4 of YOF(0001), with [100] along [10-10], in 49.7 Å² and 172 atoms; the film is strained by +4.3% and +2.9% in the plane and −3.4% along its normal", "values": {"valence_offset_eV": 4.21, "conduction_offset_eV": 0.65, "work_of_separation_J_per_m2": null, "shortest_distance_across_A": 2.47, "interface_dipole_eV": -0.27, "alignment": "staggered (type II), with the lower conduction edge in YOF and the higher valence edge in CaPtO₃"}, "standard_errors": {}, "definitions": {"valence_offset_eV": "The film's valence edge less the substrate's.", "conduction_offset_eV": "The film's conduction edge less the substrate's.", "work_of_separation_J_per_m2": "The energy to part the interface into two relaxed slabs, with the film still strained.", "shortest_distance_across_A": "The shortest distance between an atom of the substrate and one of the film.", "interface_dipole_eV": "How far joining raises the film's levels against the substrate's, from where a common vacuum level puts them."}, "search": ["YOF ends, before relaxing and in one cell of its face, in F, Y at 1.0 Å, O at 1.6 Å", "CaPtO₃ ends, before relaxing and in one cell of its face, in Ca, O₂ at 1.2 Å, O at 1.7 Å, Pt₂ at 2.5 Å (the cut goes through a plane of Ca₂, and leaves it partly filled, with Ca)"], "other_endings": null, "bonding": "shortest distance across 2.47 Å (Ca–F, the film's atom first); contacts within 1.17 times their covalent radii and 0.7 Å of both atoms' shortest: Ca–F 8.1 per nm² at 2.47–2.58 Å", "structure": {"cell_A": [[0.0, 6.558, 0.0], [-7.572, 0.0, 0.0], [0.0, 0.0, 56.0]], "symbols": "F Y O O Y F F Y O O Y F F Y O O Y F F Y O O Y F F Y O O Y F F Y O O Y F F Y O O Y F F Y O O Y F F Y O O Y F F Y O O Y F F Y O O Y F F Y O O Y F Ca O O O Pt Pt O O O Ca Ca O O O Pt Pt O O O Ca Ca O O O Pt Pt O O O Ca Ca O O O Pt Pt O O O Ca Ca O O O Pt Pt O O O Ca Ca O O O Pt Pt O O O Ca Ca O O O Pt Pt O O O Ca Ca O O O Pt Pt O O O Ca Ca O O O Pt Pt O O O Ca Ca O O O Pt Pt O O O Ca", "substrate_atoms": 72, "positions_from_the_learned_potential_A": [[-1.89, 1.1, 6.73], [-3.79, 2.19, 7.8], [-3.78, 0.0, 8.37], [-3.79, 2.19, 10.05], [-5.68, 3.28, 10.61], [-1.89, 1.09, 11.67], [-1.89, 3.28, 13.03], [-1.89, 1.09, 14.08], [-3.79, 2.19, 14.63], [-1.89, 1.09, 16.35], [-3.79, 2.19, 16.91], [-3.79, 0.0, 17.95], [-3.8, 2.19, 19.35], [-5.68, 3.24, 20.35], [-1.91, 1.12, 20.89], [-1.88, 3.35, 22.63], [-1.93, 1.16, 23.06], [-3.72, 2.17, 24.21], [-3.78, 4.38, 6.73], [-5.68, 5.46, 7.8], [-5.68, 3.28, 8.37], [-5.68, 5.47, 10.05], [-0.0, 0.0, 10.61], [-3.79, 4.37, 11.67], [-3.79, 6.56, 13.03], [-3.79, 4.37, 14.08], [-5.68, 5.46, 14.63], [-3.79, 4.37, 16.35], [-5.68, 5.46, 16.91], [-5.68, 3.28, 17.95], [-5.67, 5.47, 19.35], [-7.55, 0.03, 20.34], [-3.84, 4.34, 20.98], [-3.73, 6.49, 22.68], [-3.86, 4.31, 23.23], [-5.72, 5.44, 24.19], [-5.68, 1.1, 6.73], [-7.57, 2.19, 7.8], [-7.57, 0.0, 8.37], [-7.57, 2.19, 10.05], [-1.89, 3.28, 10.61], [-5.68, 1.09, 11.67], [-5.68, 3.28, 13.03], [-5.68, 1.09, 14.08], [-7.57, 2.19, 14.63], [-5.68, 1.09, 16.35], [-7.57, 2.19, 16.91], [-7.57, 0.0, 17.95], [-7.56, 2.19, 19.37], [-1.91, 3.31, 20.33], [-5.64, 1.06, 20.98], [-5.75, 3.2, 22.71], [-5.6, 1.02, 23.25], [-0.42, 2.13, 24.59], [-7.57, 4.38, 6.73], [-1.89, 5.46, 7.8], [-1.89, 3.28, 8.37], [-1.89, 5.47, 10.05], [-3.79, 0.0, 10.61], [-7.57, 4.37, 11.67], [-0.0, 6.56, 13.03], [-7.57, 4.37, 14.08], [-1.89, 5.46, 14.63], [-0.0, 4.37, 16.35], [-1.89, 5.46, 16.91], [-1.89, 3.28, 17.95], [-1.91, 5.46, 19.37], [-3.8, 6.53, 20.34], [-7.55, 4.4, 20.91], [-0.02, 0.07, 22.66], [-7.54, 4.44, 23.1], [-1.64, 5.39, 24.54], [-4.92, 0.48, 49.27], [-7.07, 0.48, 48.54], [-2.77, 0.48, 48.54], [-4.92, 5.39, 47.94], [-2.97, 5.4, 47.3], [-6.88, 5.4, 47.3], [-1.13, 5.4, 46.54], [-6.55, 0.48, 46.06], [-3.29, 0.48, 46.06], [-4.92, 2.12, 44.92], [-1.14, 0.48, 44.91], [-7.14, 5.39, 43.77], [-2.71, 5.41, 43.78], [-4.92, 0.49, 43.3], [-3.03, 0.48, 42.54], [-6.81, 0.48, 42.54], [-1.13, 0.48, 41.78], [-6.49, 5.4, 41.3], [-3.35, 5.39, 41.3], [-4.92, 0.49, 40.15], [-1.14, 5.4, 40.17], [-7.14, 0.47, 39.02], [-2.71, 0.49, 39.02], [-4.92, 5.4, 38.54], [-3.03, 5.4, 37.78], [-6.81, 5.4, 37.78], [-1.13, 5.4, 37.02], [-6.49, 0.49, 36.55], [-3.35, 0.48, 36.55], [-4.92, 2.13, 35.4], [-1.14, 0.48, 35.41], [-7.14, 5.39, 34.26], [-2.71, 5.41, 34.26], [-4.92, 0.49, 33.78], [-3.03, 0.48, 33.03], [-6.81, 0.48, 33.03], [-1.13, 0.48, 32.27], [-6.49, 2.13, 31.79], [-3.35, 2.12, 31.79], [-4.92, 0.48, 30.63], [-1.13, 5.4, 30.63], [-7.08, 0.48, 29.52], [-2.75, 0.48, 29.51], [-4.92, 2.12, 29.02], [-3.07, 5.4, 28.27], [-6.75, 5.39, 28.28], [-1.12, 5.35, 27.66], [-6.51, 0.48, 27.05], [-3.26, 0.48, 27.03], [-1.06, 0.43, 26.27], [-4.92, 3.76, 49.27], [-7.07, 3.76, 48.54], [-2.77, 3.76, 48.54], [-4.92, 2.11, 47.94], [-2.97, 2.12, 47.3], [-6.88, 2.12, 47.3], [-1.13, 2.12, 46.54], [-6.55, 3.76, 46.06], [-3.29, 3.76, 46.06], [-4.92, 5.4, 44.92], [-1.14, 3.76, 44.91], [-7.14, 2.11, 43.77], [-2.71, 2.13, 43.78], [-4.92, 3.76, 43.3], [-3.03, 3.76, 42.54], [-6.81, 3.76, 42.54], [-1.13, 3.76, 41.78], [-6.49, 2.13, 41.3], [-3.35, 2.12, 41.3], [-4.92, 3.76, 40.15], [-1.14, 2.12, 40.17], [-7.14, 3.75, 39.02], [-2.71, 3.77, 39.02], [-4.92, 2.12, 38.54], [-3.03, 2.12, 37.78], [-6.81, 2.12, 37.78], [-1.13, 2.12, 37.02], [-6.49, 3.76, 36.55], [-3.35, 3.75, 36.55], [-4.92, 5.4, 35.4], [-1.14, 3.76, 35.41], [-7.14, 2.11, 34.26], [-2.71, 2.13, 34.26], [-4.92, 3.76, 33.78], [-3.03, 3.76, 33.03], [-6.81, 3.76, 33.03], [-1.13, 3.76, 32.27], [-6.49, 5.4, 31.79], [-3.35, 5.39, 31.79], [-4.92, 3.76, 30.63], [-1.14, 2.12, 30.63], [-7.08, 3.76, 29.52], [-2.76, 3.76, 29.52], [-4.91, 5.4, 29.02], [-3.08, 2.11, 28.27], [-6.76, 2.12, 28.28], [-1.14, 2.07, 27.66], [-6.57, 3.76, 27.04], [-3.32, 3.76, 27.05], [-1.19, 3.7, 26.26]], "relaxed_positions_A": [[-1.89, 1.1, 6.73], [-3.79, 2.19, 7.8], [-3.78, 0.0, 8.37], [-3.79, 2.19, 10.05], [-5.68, 3.28, 10.61], [-1.89, 1.09, 11.67], [-1.89, 3.28, 13.03], [-1.89, 1.09, 14.08], [-3.79, 2.19, 14.63], [-1.89, 1.09, 16.35], [-3.79, 2.19, 16.91], [-3.79, 0.0, 17.95], [-3.81, 2.19, 19.32], [-5.67, 3.24, 20.4], [-1.92, 1.12, 20.89], [-1.89, 3.34, 22.61], [-1.94, 1.14, 23.08], [-3.73, 2.17, 24.14], [-3.78, 4.38, 6.73], [-5.68, 5.46, 7.8], [-5.68, 3.28, 8.37], [-5.68, 5.47, 10.05], [-0.0, 0.0, 10.61], [-3.79, 4.37, 11.67], [-3.79, 6.56, 13.03], [-3.79, 4.37, 14.08], [-5.68, 5.46, 14.63], [-3.79, 4.37, 16.35], [-5.68, 5.46, 16.91], [-5.68, 3.28, 17.95], [-5.67, 5.47, 19.32], [-7.55, 0.03, 20.37], [-3.84, 4.34, 20.98], [-3.76, 6.5, 22.67], [-3.85, 4.33, 23.32], [-5.73, 5.44, 24.14], [-5.68, 1.1, 6.73], [-7.57, 2.19, 7.8], [-7.57, 0.0, 8.37], [-7.57, 2.19, 10.05], [-1.89, 3.28, 10.61], [-5.68, 1.09, 11.67], [-5.68, 3.28, 13.03], [-5.68, 1.09, 14.08], [-7.57, 2.19, 14.63], [-5.68, 1.09, 16.35], [-7.57, 2.19, 16.91], [-7.57, 0.0, 17.95], [-7.56, 2.18, 19.34], [-1.92, 3.31, 20.37], [-5.65, 1.06, 20.99], [-5.73, 3.2, 22.68], [-5.64, 1.04, 23.34], [-0.31, 2.16, 24.42], [-7.57, 4.38, 6.73], [-1.89, 5.46, 7.8], [-1.89, 3.28, 8.37], [-1.89, 5.47, 10.05], [-3.79, 0.0, 10.61], [-7.57, 4.37, 11.67], [0.0, 6.56, 13.03], [-7.57, 4.37, 14.08], [-1.89, 5.46, 14.63], [0.0, 4.37, 16.35], [-1.89, 5.46, 16.91], [-1.89, 3.28, 17.95], [-1.91, 5.46, 19.34], [-3.81, 6.52, 20.39], [-7.55, 4.4, 20.91], [-0.02, 0.06, 22.63], [-7.54, 4.41, 23.12], [-1.7, 5.41, 24.4], [-4.89, 0.48, 49.06], [-7.04, 0.48, 48.33], [-2.74, 0.48, 48.33], [-4.89, 5.39, 47.73], [-2.94, 5.4, 47.09], [-6.85, 5.4, 47.09], [-1.1, 5.4, 46.33], [-6.52, 0.48, 45.85], [-3.26, 0.48, 45.85], [-4.89, 2.12, 44.71], [-1.11, 0.48, 44.7], [-7.11, 5.39, 43.57], [-2.68, 5.41, 43.57], [-4.89, 0.48, 43.09], [-3.0, 0.48, 42.33], [-6.78, 0.48, 42.33], [-1.1, 0.48, 41.57], [-6.46, 5.4, 41.1], [-3.32, 5.39, 41.09], [-4.89, 0.48, 39.95], [-1.11, 5.4, 39.96], [-7.11, 0.47, 38.81], [-2.68, 0.49, 38.81], [-4.89, 5.4, 38.33], [-3.0, 5.4, 37.57], [-6.78, 5.4, 37.57], [-1.1, 5.4, 36.82], [-6.46, 0.48, 36.34], [-3.32, 0.47, 36.34], [-4.89, 2.12, 35.19], [-1.11, 0.48, 35.2], [-7.11, 5.39, 34.05], [-2.68, 5.41, 34.05], [-4.89, 0.48, 33.58], [-3.0, 0.48, 32.82], [-6.78, 0.48, 32.82], [-1.1, 0.48, 32.06], [-6.46, 2.12, 31.58], [-3.32, 2.11, 31.58], [-4.89, 0.48, 30.46], [-1.1, 5.4, 30.44], [-7.04, 0.48, 29.32], [-2.74, 0.48, 29.32], [-4.9, 2.13, 28.84], [-3.06, 5.4, 28.08], [-6.7, 5.39, 28.09], [-1.09, 5.34, 27.51], [-6.46, 0.49, 26.83], [-3.25, 0.48, 26.83], [-1.03, 0.42, 26.19], [-4.89, 3.75, 49.06], [-7.04, 3.76, 48.33], [-2.74, 3.76, 48.33], [-4.89, 2.11, 47.73], [-2.94, 2.12, 47.09], [-6.85, 2.12, 47.09], [-1.1, 2.12, 46.33], [-6.52, 3.76, 45.85], [-3.26, 3.76, 45.85], [-4.89, 5.4, 44.71], [-1.11, 3.76, 44.7], [-7.11, 2.11, 43.57], [-2.68, 2.13, 43.57], [-4.89, 3.76, 43.09], [-3.0, 3.76, 42.33], [-6.78, 3.76, 42.33], [-1.1, 3.76, 41.57], [-6.46, 2.12, 41.1], [-3.32, 2.11, 41.09], [-4.89, 3.76, 39.95], [-1.11, 2.12, 39.96], [-7.11, 3.75, 38.81], [-2.68, 3.77, 38.81], [-4.89, 2.12, 38.33], [-3.0, 2.12, 37.57], [-6.78, 2.12, 37.57], [-1.1, 2.12, 36.82], [-6.46, 3.76, 36.34], [-3.32, 3.75, 36.34], [-4.89, 5.4, 35.19], [-1.11, 3.76, 35.2], [-7.11, 2.11, 34.05], [-2.68, 2.13, 34.05], [-4.89, 3.76, 33.58], [-3.0, 3.76, 32.82], [-6.78, 3.76, 32.82], [-1.1, 3.76, 32.06], [-6.46, 5.4, 31.58], [-3.32, 5.39, 31.58], [-4.89, 3.76, 30.46], [-1.11, 2.12, 30.44], [-7.05, 3.76, 29.32], [-2.74, 3.75, 29.32], [-4.88, 5.41, 28.84], [-3.07, 2.11, 28.08], [-6.72, 2.12, 28.08], [-1.11, 2.07, 27.51], [-6.52, 3.76, 26.83], [-3.31, 3.77, 26.83], [-1.16, 3.69, 26.18]], "largest_force_eV_per_A": 0.037}, "notes_on_the_results": {"warnings": ["CaPtO₃'s bare levels, and so the dipole, are those of its partly filled plane, and may be far from a real surface's. So may the line-up, where the crystals hardly bond.", "The comparison with measurements ranked the pairs of endings by their works of separation less the learned potential's costs of cutting their faces, and wasn't repeated with this ranking."], "why_null": "Values of work_of_separation_J_per_m2 and other_endings that aren't known to be sound are left out."}, "run_times": ["structure search with the learned potential PET-MAD and D3 (172 atoms): 353 s on 16 vCPUs (Intel Xeon).", "r²SCAN+rVV10 potentials and edges of a bulk crystal in our DFT code, 2 runs (6 to 10 atoms): 5 to 11 s each on 16 vCPUs (AMD EPYC).", "HSE06 band edges of a bulk crystal in our DFT code, 2 runs (6 to 10 atoms): 6 to 9 s each on 16 vCPUs (AMD EPYC).", "r²SCAN+rVV10 relaxation of a slab in our DFT code, 7 runs (72 to 172 atoms): 38 to 1,299 s each on 16 vCPUs (AMD EPYC, Intel Xeon).", "r²SCAN+rVV10 single point of a slab in our DFT code, 7 runs (72 to 172 atoms): 17 to 373 s each on 16 vCPUs (AMD EPYC, Intel Xeon).", "r²SCAN+rVV10 single points of two or three slabs that differ in their far faces, for the ranking, in our DFT code, 2 runs (50 to 60 atoms): 218 to 410 s each on 16 vCPUs (Intel Xeon).", "HSE06 band edges of YOF, at listed points and over the zone, in our DFT code (6 atoms): 13 s on 16 vCPUs (AMD EPYC).", "HSE06 band edges of CaPtO₃, at listed points and over the zone, in our DFT code (10 atoms): 29 s on 16 vCPUs (Intel Xeon)."]}